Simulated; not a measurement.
{"formula": "NaInP2S6", "space_group": "Fdd2", "property": "effective masses", "method": {"name": "r²SCAN+rVV10 without spin–orbit coupling or phonons, as the bare bands' conductivity masses, averaged over each edge's carriers at 300 K", "program": "The DFT code and BoltzTraP2 26.3.1", "known_error": "We have no test on bands as narrow as its holes', whose masses depend strongly on the functional, and whose real carriers often hop as small polarons, while in our tests the electrons' masses of 12 semiconductors were 8% off HSE06's."}, "notes": ["A carrier's mass is the harmonic mean over directions.", "The distance to the next band is the least at one k-point, among the states within 0.1 eV of the edge.", "Coordinates of k are in the reciprocal axes of the conventional cell.", "The remaining notes are on the crystal's structure and ground state.", "The gap in r²SCAN+rVV10 is typically 20 to 30% too narrow, by our tests."], "values": {"electron_mass_mₑ": 1.1, "electron_masses_by_direction_mₑ": {"along c": 0.48, "along a": 2.3, "along b": 4.8}, "electron_density_of_states_mass_mₑ": 1.7, "effective_density_of_conduction_states_at_300_K_per_cm3": 5.7e+19, "conduction_bottom_at": "Γ", "distance_to_the_next_conduction_band_eV": 0.33, "hole_mass_mₑ": 5.0, "hole_masses_by_direction_mₑ": {"along b": 3.0, "along a": 5.0, "along c": 16}, "hole_density_of_states_mass_mₑ": 7.7, "effective_density_of_valence_states_at_300_K_per_cm3": 5.3e+20, "valence_top_at": "near k = (0.1, 1, 1)", "distance_to_the_next_valence_band_eV": 0.0}, "structure": {"cell": {"a": 8.099, "b": 11.256, "c": 21.627}, "sites": [["Na", "8a", 0, 0, 0], ["In", "8a", 0, 0, 0.3293], ["P", "16b", 0.1123, 0.4429, 0.6735], ["S", "16b", 0.0023, 0.2319, 0.3473], ["S", "16b", 0.0098, 0.2392, 0.5014], ["S", "16b", 0.0265, 0.2744, 0.6694]], "relaxed_in": "r²SCAN+rVV10", "starting_structure": "a guess, made by putting other elements into another crystal's structure, and relaxing or resizing it with learned potentials"}, "ground_state": {"method": "r²SCAN+rVV10", "program": "dft", "energy_above_hull_meV_per_atom": 0, "magnetic_order": "none"}, "run_times": {"this_property": ["r²SCAN+rVV10 single point with band energies, 5 runs (20 atoms, 24 k-points): from 10 s (bands at 27 k-points) to 59 s (bands at 320 k-points) on 16 vCPUs (Intel Xeon), summing to 3.4 min.", "r²SCAN+rVV10 single point with band energies (20 atoms, 24 k-points, bands at 1 k-point): 17 s on 4 vCPUs (Intel Xeon).", "BoltzTraP2, band interpolation and Boltzmann transport (20 atoms, 8 bands, 400 irreducible k-points): 4 s on 4 vCPUs (AMD EPYC).", "Together these used 56 vCPU-minutes."]}}